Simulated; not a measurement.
{"capacitor": "A film of polar (Pca2₁) Hf₀.₅Zr₀.₅O₂ (001), 8 cation planes thick, at the polar bulk's lattice, between Mo(110) electrodes, polarised upwards, with one O vacancy between cation planes 2 and 3, on a site that is threefold in the bulk", "model": "It's a periodic stack at 0 K, which starts as one domain with abrupt, coherent interfaces, though the search may move their outermost anions. One slab of the electrode joins the film's top to the next image's bottom, which shorts the capacitor. The cell's area is 79.2 Å², each plane has 6 of the film's cations, and the electrodes are strained onto it. The alloy is one ordered arrangement, with the same composition in every layer, so its gap can differ from a random alloy's. Unless a change is named, the film starts stoichiometric, with each face ending in half of a plane of O, one for each outermost cation. Polarisation is counted from the cubic fluorite's, with every O kept between its two planes of cations.", "method": "Plane-wave PAW DFT in VASP 6.6.1 at 520 eV, with 2 irreducible k-points, Gaussian smearing of 0.15 eV and no spin. For each face the learned potential PET-MAD proposed structures, from a basin-hopping search of the registry and the outermost atoms' places, at one orientation of the electrode. Where it found several low ones, they were ranked by three DFT steps each, in a film of 6 cation planes whose middle was held as in the bulk. The whole stack's atoms and its third cell vector were then relaxed in r²SCAN+rVV10, with PET-MAD proposing the steps. Every other method is a single point on that structure. In that relaxed stack PET-MAD tried 6 anions to take. After three DFT steps its best starts had -0.61 eV (where the defect left its sort of site), 0.00 eV, 0.16 eV (from the unrelaxed site), 0.01 eV, 0.19 eV and 0.08 eV (from the unrelaxed site) over the one that was relaxed in r²SCAN+rVV10, as a neutral cell. The defect repeats every 79 Å² (1.3×10¹⁴ cm⁻²), with its nearest image 5.2 Å away. A defect can trade electrons with the electrodes, and a charged one is then a sheet of charge, which can cost more than a dilute one would. The O goes to O₂ at 0 K, with no zero-point energy or correction of the molecule's binding. Where atoms took each other's sites, the defect is given where it ended. The emptied site is carried with the cation planes beside it. The bands' shifts are those of the electrostatic potential at the cations. A barrier is the distance from the Fermi level to the film's band edge, extrapolated to its outermost cations along the straight line of the electrostatic potential at its middle's atoms, whose slope is the field. In a polar (001) fluorite that line is fitted with a tail from each face, which falls to 31% a plane, so its field is the one that the middle would have without the faces' distortions. r²SCAN+rVV10's edges are those of a crystal that repeats the film's middle, on a Γ-centred mesh and without spin–orbit coupling. A layer's offset is null where it lacks a fifth or more of the bulk's anions.", "known_errors": "These energies have no measured values to be checked against. Faces of nearly the same energy can have very different barriers, and the search can miss a lower one. Between HfO₂, Hf₀.₅Zr₀.₅O₂ and ZrO₂ on one electrode, beyond the usual shift between those films, 30% of the barriers differed by over 0.25 eV (14% of their mean), and the worst by 2.5 eV, which can reverse the change on switching. So such a difference may come from the face that was found, and not from the film or electrode.", "numerical_checks": "The relaxation took 5 DFT points, and left a largest force of 0.027 eV/Å. A single point with spin ended with no moment over 0.05 µB.", "the_film's_bulk": {"lattice": "stress-free", "atoms_in_its_cell": 12, "that_cell's_r²SCAN+rVV10_edges_A": [5.245, 5.035, 5.057], "angles_deg": [90.0, 90.0, 90.0], "gaps_eV": {"r²SCAN+rVV10": 4.59, "PBEsol": 4.03, "LDA": 3.97, "RPBE": 4.14, "TASK": 5.33, "HSE06": 5.75}, "the_polar_phase's_r²SCAN+rVV10_polarisation_across_the_film_uC_per_cm2": 54.7, "its_PBEsol_optical_permittivity": 5.22}, "the_electrodes": {"crystal": "bcc Mo", "face": "Mo(110)", "r²SCAN+rVV10_bulk_a_b_c_A": [3.14, 3.14, 3.14], "principal_strains_to_fit_the_film_percent": [2.6, 0.7], "atomic_planes": 5, "atoms_in_its_first_plane": {"Mo": 11}}, "energy_to_make_it_eV": {"r²SCAN+rVV10": 6.6, "PBEsol": 6.05, "LDA": 6.5, "RPBE": 5.63, "the_methods_agree_in_sign": "yes", "PBEsol_on_a_finer_k-mesh": 6.0}, "without_the_defect": {"outcome": "It stays polar, with 98% of the bulk's polarisation across its middle.", "r²SCAN+rVV10_barriers_at_the_bottom_and_top_eV": {"for_electrons": [1.57, 1.49], "for_holes": [3.03, 3.11]}, "r²SCAN+rVV10_upward_field_MV_per_cm": -0.4}, "r²SCAN+rVV10_surroundings": {"the_emptied_site": {"height_above_the_bottom_cation_plane_A": 3.3, "its_nearest_atoms_before_A": "Hf 2.01; Hf 2.12; Zr 2.17; O 2.53; O 2.68; O 2.70; O 2.73; O 2.76", "and_after_A": "O 1.90; O 2.23; Hf 2.23; Hf 2.30; Zr 2.40; O 2.40; O 2.61; O 2.69"}, "electrons_that_the_electrode's_own_atoms_gain_at_the_bottom_and_top_by_Bader": [0.36, 0.08], "cation_planes_from_the_bottom": {"height_A": [0.0, 2.47, 5.1, 7.63, 10.16, 12.68, 15.19, 17.68], "cations'_offset_above_their_layer's_anions_A": [null, 0.15, 0.3, 0.31, 0.31, 0.31, 0.31, null], "that_offset_in_the_bulk_A": [0.29, 0.29, 0.29, 0.29, 0.29, 0.29, 0.29, 0.29], "states_at_the_Fermi_level_per_eV_and_cation": [0.14, 0.012, 0.00091, 8.3e-05, 6.4e-05, 0.0007, 0.0085, 0.16], "cations'_mean_Bader_charge_e": [2.37, 2.66, 2.66, 2.67, 2.67, 2.67, 2.66, 2.25], "that_offset_without_the_defect_A": [null, 0.27, 0.28, 0.28, 0.29, 0.29, 0.28, null], "the_defect's_shift_of_the_bands_against_the_Fermi_level_eV": [-0.2, -0.54, -0.52, -0.4, -0.28, -0.2, -0.11, -0.02]}}, "r²SCAN+rVV10_structure": {"formula": "O95Hf24Zr24Mo55", "cell_A": [[5.245, 0.0, 0.0], [0.005, 15.105, 0.0], [1.456, 2.543, 31.604]], "only_these_atoms_are_printed": "those within 4.5 Å of the defect", "the_emptied_site_x_y_z_A": [4.57, 0.9, 3.3], "atoms_x_y_z_A": "Hf 5.07 15.00 -0.03; Zr 2.81 2.50 0.02; O 1.26 1.37 0.81; O 1.47 3.90 1.10; O 4.14 3.71 1.22; O 3.95 13.64 1.25; O 1.31 14.00 1.27; O 4.00 1.16 1.51; Hf 0.30 2.63 2.29; Zr 2.58 15.00 2.43; Hf 0.08 12.65 2.50; O 1.66 1.46 3.38; O 1.25 3.96 3.69; O 3.89 3.39 3.70; O 3.79 13.98 3.79; O 1.08 14.00 3.81; Hf 5.09 4.90 5.03; Zr 2.47 12.63 5.05; Zr 2.44 2.57 5.07; Hf 5.14 14.91 5.24; O 3.37 0.88 5.71; O 0.70 1.55 5.82; O 4.04 3.54 6.30; O 1.44 14.00 6.36; O 4.06 13.58 6.36"}, "run_times": ["r²SCAN+rVV10 relaxation of the film's bulk crystal in VASP (12 atoms): 974 s on 32 vCPUs (AMD EPYC).", "r²SCAN+rVV10, PBEsol, LDA, RPBE, TASK band edges of the film's bulk crystal in VASP (12 atoms): 110 s on 32 vCPUs (AMD EPYC).", "HSE06 band edges of the film's bulk crystal in VASP (12 atoms): 2,856 s on 32 vCPUs (AMD EPYC).", "r²SCAN+rVV10 Berry phases and PBEsol optical permittivity of the film's bulk crystal in VASP (12 atoms): 1,084 s on 32 vCPUs (AMD EPYC).", "r²SCAN+rVV10 relaxation of an electrode's bulk crystal in VASP (2 atoms): 164 s on 16 vCPUs (AMD EPYC).", "r²SCAN+rVV10 relaxation and single points of a molecule in VASP (2 atoms): 313 s on 16 vCPUs (AMD EPYC).", "search for an interface's structure with the learned potential PET-MAD, 2 runs (127 atoms): 973 to 1,125 s each on 32 vCPUs (AMD EPYC).", "first relaxation of a capacitor with the learned potential PET-MAD, 8 runs (163 to 199 atoms): 22 to 30 s each on 8 vCPUs (AMD EPYC).", "r²SCAN+rVV10 relaxation of a capacitor in VASP, with steps from PET-MAD, 15 runs (163 to 199 atoms): 1,521 to 5,478 s each on 32 vCPUs (AMD EPYC, Intel Xeon).", "search for a defect's site with the learned potential PET-MAD, 2 runs (199 atoms): 99 to 138 s each on 32 vCPUs (Intel Xeon).", "r²SCAN+rVV10 single point of a capacitor in VASP, with Bader charges by critic2, 2 runs (198 to 199 atoms): 2,092 to 2,295 s each on 32 vCPUs (AMD EPYC, Intel Xeon).", "PBEsol, LDA, RPBE single points of a capacitor in VASP, 2 runs (198 to 199 atoms): 1,464 to 2,089 s each on 32 vCPUs (AMD EPYC).", "PBEsol single point of a capacitor in VASP, 2 runs (198 to 199 atoms): 1,113 to 1,332 s each on 32 vCPUs (AMD EPYC).", "r²SCAN+rVV10 single point of a capacitor with spin in VASP, 2 runs (198 to 199 atoms): 3,187 to 4,545 s each on 32 vCPUs (AMD EPYC).", "TASK single point of a capacitor in VASP (199 atoms): 3,344 s on 32 vCPUs (AMD EPYC).", "r²SCAN+rVV10 band edges and Berry phase of a crystal that repeats the film's middle in VASP (12 atoms): 83 s on 32 vCPUs (AMD EPYC)."]}